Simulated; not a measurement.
{"property": "how strain changes a point defect's energies", "host": "wurtzite GaN", "formula": "GaN", "defect": "Fe on a site of Ga paired with a vacancy of Ga", "symbol": "Fe_Ga–v_Ga", "method": "Plane-wave PAW DFT, in a supercell of 300 sites with one k-point at Γ, Gaussian smearing of 0.01 eV and no symmetry, at 0 K and without vibrations, dispersion or spin–orbit coupling. Each charge starts from its own lowest site, structure and spin, which a search of many sites, rebonded shapes and random moves had found in r²SCAN and HSE06, without strain and with an older build. HSE06 relaxed the atoms to 0.005 eV/Å without strain, and to 0.01 at each strain of the series. DD-r²SCAN and r²SCAN each moved the atoms again, without strain. Each method has its own lattice and elastic constants, and its cutoff's middle is 510 eV in HSE06, 570 eV in DD-r²SCAN and 570 eV in r²SCAN. DD-r²SCAN is a dielectric-dependent global hybrid on r²SCAN, whose 18.4% of exact exchange is the inverse of r²SCAN's optical permittivity. G₀W₀ gives only the slope of the host's gap, on r²SCAN's orbitals and lattice and among 6×6×2 k-points, and warned that its gap or screening isn't converged. Each relaxed cell was searched for lower electronic states, with an open shell's net spin held. A strained one starts from the unstrained structure and magnetic order, so another form may come lower under strain. Dipoles come from the stress less the perfect supercell's, averaged over the defect's own symmetry. Charged formation energies have Kumagai and Oba's correction, with r²SCAN's static permittivity and its slope in the strain. Their dipoles take the band edge's own slope, in place of the program's estimated offset.", "known_error": "Against measurements, and as a share of their mean size, HSE06 missed the volumes of 12 dopants in Si, Ge, GaAs and diamond by 20% on average, the pressure shifts of 16 levels in Si, Ge, GaAs and InP by 19%, and the traceless dipoles of 6 defects in Si and diamond by 26%, with every clear sign right. Most of those levels' shifts are largely the band's own. No other host was checked, and so no oxide or nitride.", "definitions": "Strain and stress are positive in tension. The conventional cell's a lies along x and its b in the plane of x and y, and tensors are listed as xx, yy, zz, yz, xz and xy. The elastic dipole is minus the formation energy's slope in the strain, with the atoms' chemical potentials fixed. The relaxation volume is that energy's slope in the pressure, where 1 Å³ is 6.24 meV/GPa. It's the crystal's change of volume at a fixed number of sites. An atom's listed neighbours are only its nearest, and may leave out bonds that are over about a tenth longer. So these volumes and the series leave out the new site that a vacancy's atom may take elsewhere, which its formation volume and enthalpy would include. A charged defect's values depend on where its electrons go, and have the Fermi level tied to the valence band's top unless they name the conduction band. Where a strain splits either edge, dipoles and slopes take its mean, while the series takes the highest valence state and the lowest conduction one. Under biaxial strain the crystal is a film on the named plane with a free face, and under uniaxial stress a bar along the named direction with free sides, both by linear elasticity. Slopes are for the printed orientation under each equivalent plane or direction. The series takes at each sign the one that lowers the energy most, as if the defect could turn. Each charge is oriented and turned by itself, so the difference of two charges' printed slopes needn't be a level's. The values hold only for the printed form and its copies under the host's symmetry. Any form on an unlike site or along an unlike bond (basal instead of along c, or the reverse) wasn't strained, though it can lie close in energy and have slopes of the other sign.", "notes": ["At the charge +1: Another spin lay close in the search, so the spin is uncertain.", "At the charge 0: Another spin lay close in the search, so the spin is uncertain.", "At the charge -1: Another spin lay close in the search, so the spin is uncertain.", "By the search it can also take the charge -3 and -2, at which it wasn't strained.", "At a biaxial strain of -2% in HSE06, the charge 0 may have changed its form, as its spin moved."], "host_crystal": {"space_group": "P6_3mc", "a_b_c_Å": {"HSE06": [3.185, 3.185, 5.178], "DD-r²SCAN": [3.171, 3.171, 5.157], "r²SCAN": [3.184, 3.184, 5.184]}, "volume_per_atom_Å3": {"HSE06": 11.37, "DD-r²SCAN": 11.23, "r²SCAN": 11.38}, "bulk_modulus_GPa": {"HSE06": 199, "DD-r²SCAN": 209, "r²SCAN": 196}, "elastic_constants_in_HSE06_GPa": {"C11": 368, "C12": 134, "C13": 96, "C33": 402, "C44": 101, "C66": 117}, "band_gap_eV": {"HSE06": 3.22, "DD-r²SCAN": 3.81, "r²SCAN": 2.37}, "gap_under_pressure_meV_per_GPa": {"HSE06": 38.6, "DD-r²SCAN": 37.6, "r²SCAN": 35.7, "G₀W₀": 46.2}, "dipole_to_add_per_unit_charge_for_the_conduction_band_in_HSE06_eV": [5.9, 5.9, 11.2, 0.0, 0.0, 0.0]}, "states": [{"charge": 1, "net_spin_μB": 3, "structure_in_HSE06": {"point_group_within_0.04_Å": "m", "in_words": "One Fe has 4 N at 1.86 to 1.96 Å, and lies on a site of Ga, which in the perfect crystal has 4 neighbours at a mean 1.95 Å. A site of Ga, which in the perfect crystal has 4 neighbours at a mean 1.95 Å, is empty, with 4 N at 2.19 to 2.21 Å from its middle. The largest moments, in μB, are 3.87 on Fe, -0.76 on N, -0.76 on N and 0.75 on N.", "nearest_atoms_Å": ["Fe 0.00 -0.91 -1.29", "N 0.00 -1.16 0.55", "N 0.00 0.93 -1.94", "N 1.60 -1.85 -1.93", "N -1.60 -1.85 -1.93", "N -1.80 1.95 0.58", "N 1.80 1.96 0.57", "N 0.00 0.91 3.50"]}, "Bader_charges_and_volumes_in_HSE06": "Fe +1.61 e and 9.4 Å³; the perfect host's Ga +1.69 e and 9.1 Å³; the perfect host's N -1.69 e and 13.7 Å³", "elastic_dipole_eV": {"HSE06": [9.0, 10.0, 6.6, -0.6, 0.0, 0.0], "DD-r²SCAN": [9.4, 10.3, 7.0, -0.6, 0.0, 0.0], "r²SCAN": [7.1, 6.9, 1.6, -0.8, 0.0, 0.0]}, "relaxation_volume_Å3": {"HSE06": 6.8, "DD-r²SCAN": 6.8, "r²SCAN": 4.2}, "relaxation_volume_with_the_Fermi_level_at_the_conduction_band_Å3": {"HSE06": 13.0, "DD-r²SCAN": 12.8, "r²SCAN": 9.9}, "slopes_of_the_formation_energy": {"meV_per_%_of_biaxial_strain": {"(0 0 1)": {"HSE06": -158, "DD-r²SCAN": -163, "r²SCAN": -133}}, "meV_per_%_of_strain_under_uniaxial_stress": {"[1 0 0]": {"HSE06": -47, "DD-r²SCAN": -48, "r²SCAN": -47}, "[1 1 0], [0 1 0]": {"HSE06": -57, "DD-r²SCAN": -58, "r²SCAN": -44}}}}, {"charge": 0, "net_spin_μB": 2, "structure_in_HSE06": {"point_group_within_0.04_Å": "m", "in_words": "One Fe has 4 N at 1.87 to 1.96 Å, and lies on a site of Ga, which in the perfect crystal has 4 neighbours at a mean 1.95 Å. A site of Ga, which in the perfect crystal has 4 neighbours at a mean 1.95 Å, is empty, with 4 N at 2.05 to 2.18 Å from its middle. The largest moments, in μB, are 3.90 on Fe, -0.69 on N, -0.69 on N and -0.42 on N.", "nearest_atoms_Å": ["Fe 0.00 -0.91 -1.29", "N 0.00 -1.13 0.56", "N 0.00 0.93 -1.95", "N 1.60 -1.85 -1.94", "N -1.60 -1.85 -1.94", "N 0.00 0.91 3.34", "N 1.78 1.94 0.58", "N -1.78 1.94 0.58"]}, "Bader_charges_and_volumes_in_HSE06": "Fe +1.61 e and 9.4 Å³", "elastic_dipole_eV": {"HSE06": [4.6, 5.3, 3.6, -0.4, 0.0, 0.0], "DD-r²SCAN": [5.0, 5.7, 4.3, -0.5, 0.0, 0.0], "r²SCAN": [2.6, 3.6, 1.7, -0.2, 0.0, 0.0]}, "relaxation_volume_Å3": {"HSE06": 3.6, "DD-r²SCAN": 3.8, "r²SCAN": 2.1}, "slopes_of_the_formation_energy": {"meV_per_%_of_biaxial_strain": {"(0 0 1)": {"HSE06": -82, "DD-r²SCAN": -86, "r²SCAN": -53}}, "meV_per_%_of_strain_under_uniaxial_stress": {"[1 0 0]": {"HSE06": -23, "DD-r²SCAN": -25, "r²SCAN": -11}, "[1 1 0], [0 1 0]": {"HSE06": -30, "DD-r²SCAN": -31, "r²SCAN": -21}}}}, {"charge": -1, "net_spin_μB": 3, "structure_in_HSE06": {"point_group_within_0.04_Å": "1", "in_words": "One Fe has 4 N at 1.86 to 1.97 Å, and lies on a site of Ga, which in the perfect crystal has 4 neighbours at a mean 1.95 Å. A site of Ga, which in the perfect crystal has 4 neighbours at a mean 1.95 Å, is empty, with 4 N at 2.07 to 2.21 Å from its middle. The largest moments, in μB, are 3.90 on Fe, -0.74 on N, -0.47 on N and 0.14 on N.", "nearest_atoms_Å": ["Fe 0.00 -0.91 -1.30", "N 0.01 -1.17 0.55", "N -0.01 0.92 -1.96", "N 1.60 -1.85 -1.94", "N -1.60 -1.85 -1.94", "N 0.03 0.89 3.37", "N -1.70 1.89 0.60", "N 1.81 1.95 0.57"]}, "Bader_charges_and_volumes_in_HSE06": "Fe +1.61 e and 9.5 Å³", "elastic_dipole_eV": {"HSE06": [3.2, 3.8, 6.6, -0.7, 0.7, -0.2], "DD-r²SCAN": [3.3, 3.8, 6.9, -0.8, 0.8, -0.2], "r²SCAN": [0.7, 1.7, 4.7, -0.8, 0.8, -0.4]}, "relaxation_volume_Å3": {"HSE06": 3.7, "DD-r²SCAN": 3.6, "r²SCAN": 1.9}, "relaxation_volume_with_the_Fermi_level_at_the_conduction_band_Å3": {"HSE06": -2.5, "DD-r²SCAN": -2.4, "r²SCAN": -3.8}, "slopes_of_the_formation_energy": {"meV_per_%_of_biaxial_strain": {"(0 0 1)": {"HSE06": -38, "DD-r²SCAN": -37, "r²SCAN": -1}}, "meV_per_%_of_strain_under_uniaxial_stress": {"[1 0 0]": {"HSE06": -9, "DD-r²SCAN": -9, "r²SCAN": 6}, "[1 1 0]": {"HSE06": -12, "DD-r²SCAN": -12, "r²SCAN": 1}, "[0 1 0]": {"HSE06": -18, "DD-r²SCAN": -17, "r²SCAN": -8}}}}], "levels": [{"transition": "(+1/0)", "above_the_valence_band_eV": {"HSE06": 0.72, "DD-r²SCAN": 0.99, "r²SCAN": 0.15}, "growth_of_its_distance_from_the_valence_band_meV_per_GPa": {"HSE06": -20, "DD-r²SCAN": -19, "r²SCAN": -13}, "growth_of_its_distance_from_the_conduction_band_meV_per_GPa": {"HSE06": 59, "DD-r²SCAN": 56, "r²SCAN": 49}}, {"transition": "(0/-1)", "above_the_valence_band_eV": {"HSE06": 1.44, "DD-r²SCAN": 1.71, "r²SCAN": 1.0}, "growth_of_its_distance_from_the_valence_band_meV_per_GPa": {"HSE06": 0, "DD-r²SCAN": -1, "r²SCAN": -1}, "growth_of_its_distance_from_the_conduction_band_meV_per_GPa": {"HSE06": 38, "DD-r²SCAN": 39, "r²SCAN": 37}}], "agreement_of_the_methods": "Each of the defect's volumes and slopes has 3 methods. Of the 18 that aren't close to zero, they differ on the sign of 2 (the uniaxial slope for the charge -1 on [1 0 0] and the uniaxial slope for the charge -1 on [1 1 0]), and their range is a median 37% of the largest size. They agree on the order of the charges' volumes.", "series_in_HSE06": {"hydrostatic_pressure": {"volume_change_%": [-1.5, 0.0, 1.5], "pressure_GPa": [3.09, 0.0, -2.88], "band_gap_eV": [3.341, 3.225, 3.11], "charge_+1": {"change_in_formation_energy_meV": [120, 0, -133], "the_same_at_the_conduction_band_meV": [236, 0, -248], "mean_distance_from_Fe_to_its_4_nearest_N_Å": [1.92, 1.931, 1.942], "mean_distance_from_an_empty_site_of_Ga_to_its_neighbours_Å": [2.171, 2.203, 2.234]}, "charge_0": {"change_in_formation_energy_meV": [57, 0, -76], "mean_distance_from_Fe_to_its_4_nearest_N_Å": [1.928, 1.936, 1.946], "mean_distance_from_an_empty_site_of_Ga_to_its_neighbours_Å": [2.105, 2.143, 2.179]}, "charge_-1": {"change_in_formation_energy_meV": [60, 0, -76], "mean_distance_from_Fe_to_its_4_nearest_N_Å": [1.926, 1.936, 1.946], "mean_distance_from_an_empty_site_of_Ga_to_its_neighbours_Å": [2.108, 2.142, 2.176]}, "(+1/0)_above_the_valence_band_eV": [0.654, 0.717, 0.773], "(0/-1)_above_the_valence_band_eV": [1.442, 1.44, 1.44]}, "biaxial_strain_on_(0 0 1)": {"strain_%": [-2.0, -1.0, 0.0, 1.0, 2.0], "stress_GPa": [-9.77, -4.71, 0.0, 4.37, 8.4], "volume_change_per_unit_strain": 1.52, "band_gap_eV": [3.321, 3.282, 3.225, 3.094, 2.944], "rise_of_the_valence_top_beyond_its_mean_slope_meV": [15, 4, 0, 62, 137], "charge_+1": {"change_in_formation_energy_meV": [247, 142, 0, -113, -246], "the_same_at_the_conduction_band_meV": [343, 199, 0, -244, -526], "mean_distance_from_Fe_to_its_4_nearest_N_Å": [1.909, 1.92, 1.931, 1.943, 1.955], "mean_distance_from_an_empty_site_of_Ga_to_its_neighbours_Å": [2.14, 2.172, 2.203, 2.234, 2.263]}, "charge_0": {"change_in_formation_energy_meV": [73, 60, 0, -100, -232], "mean_distance_from_Fe_to_its_4_nearest_N_Å": [1.917, 1.928, 1.936, 1.947, 1.958], "mean_distance_from_an_empty_site_of_Ga_to_its_neighbours_Å": [2.071, 2.105, 2.143, 2.179, 2.215]}, "charge_-1": {"change_in_formation_energy_meV": [-31, 12, 0, -120, -289], "mean_distance_from_Fe_to_its_4_nearest_N_Å": [1.915, 1.925, 1.936, 1.948, 1.959], "mean_distance_from_an_empty_site_of_Ga_to_its_neighbours_Å": [2.067, 2.105, 2.142, 2.179, 2.216]}, "(+1/0)_above_the_valence_band_eV": [0.542, 0.635, 0.717, 0.73, 0.73], "(0/-1)_above_the_valence_band_eV": [1.337, 1.392, 1.44, 1.42, 1.382]}, "uniaxial_stress_along_[1 0 0]_unless_another_is_named": {"strain_%": [-1.0, 0.0, 1.0], "stress_GPa": [-3.15, 0.0, 3.02], "volume_change_per_unit_strain": 0.52, "band_gap_eV": [3.206, 3.225, 3.166], "rise_of_the_valence_top_beyond_its_mean_slope_meV": [39, 0, 36], "charge_+1": {"direction": ["[1 0 0]", null, "[1 1 0]"], "change_in_formation_energy_meV": [77, 0, -31], "the_same_at_the_conduction_band_meV": [58, 0, -90], "mean_distance_from_Fe_to_its_4_nearest_N_Å": [1.928, 1.931, 1.936], "mean_distance_from_an_empty_site_of_Ga_to_its_neighbours_Å": [2.193, 2.203, 2.213]}, "charge_0": {"direction": ["[1 0 0]", null, "[1 1 0]"], "change_in_formation_energy_meV": [16, 0, -37], "mean_distance_from_Fe_to_its_4_nearest_N_Å": [1.932, 1.936, 1.94], "mean_distance_from_an_empty_site_of_Ga_to_its_neighbours_Å": [2.131, 2.143, 2.155]}, "charge_-1": {"direction": ["[1 0 0]", null, "[0 1 0]"], "change_in_formation_energy_meV": [-39, 0, -60], "mean_distance_from_Fe_to_its_4_nearest_N_Å": [1.932, 1.936, 1.94], "mean_distance_from_an_empty_site_of_Ga_to_its_neighbours_Å": [2.131, 2.142, 2.154]}, "(+1/0)_above_the_valence_band_eV": [0.655, 0.717, 0.71], "(0/-1)_above_the_valence_band_eV": [1.385, 1.44, 1.416]}}, "run_times": ["HSE06 relaxation and search for lower states of the perfect supercell, in the DFT code (300 atoms): 44 s on one H100.", "HSE06 relaxation and search for lower states, in the DFT code, 3 runs (299 atoms): 109 to 162 s each on one H100.", "HSE06 relaxations and searches for lower states under strain of the perfect supercell, in the DFT code, 5 runs (300 atoms): 83 to 145 s each on one H200.", "HSE06 relaxations and searches for lower states under strain, in the DFT code, 3 runs (299 atoms): 466 to 541 s each on one H100.", "DD-r²SCAN relaxation and search for lower states of the perfect supercell, in the DFT code (300 atoms): 58 s on one H200.", "DD-r²SCAN relaxation and search for lower states, in the DFT code, 3 runs (299 atoms): 135 to 200 s each on one H100.", "r²SCAN relaxation and search for lower states of the perfect supercell, in the DFT code (300 atoms): 103 s on 32 vCPUs (AMD EPYC).", "r²SCAN relaxation and search for lower states, in the DFT code, 3 runs (299 atoms): 630 to 1,293 s each on 32 vCPUs (AMD EPYC 9755)."]}